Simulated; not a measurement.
{"title": "Electromigration through the bulk of Os2Al3: activation energies and diffusion coefficients", "crystal": {"formula": "Os2Al3", "structure": "Os2Al3 type", "space group": "I4/mmm (139)", "r²SCAN conventional cell's edges in Å, and its angles": [3.106, 3.106, 14.172, 90.0, 90.0, 90.0]}, "method": "Plane-wave PAW DFT in our DFT code, in a periodic cell of 125 sites, at the perfect crystal's lattice at 0 K, with no spin–orbit coupling or zero-point energy. The learned potential PET-MAD proposed the starting structures, and gives none of the values. Structures and vibrations are r²SCAN's, without spin, with 0.25 eV of Gaussian smearing and k-points about 0.24 Å⁻¹ apart. Energies are single points on an interpolated mesh that is three times as fine, extrapolated from 0.15 eV of smearing to none, each with a search for lower electronic and magnetic states at 0.40 Å⁻¹. PBEsol and RPBE take those structures, scaled to their own volumes of the crystal. The smooth cutoff's middle is 540 eV in r²SCAN and 360 eV in the others. Each energy is corrected to zero pressure, by r²SCAN's stress and bulk modulus. Saddles are from climbing-image elastic bands, and each carrier counts only the lowest routes that were found.", "lab_check": "This method missed its lab check. The main method differed from the measured values of 12 energies of vacancies' formation and migration by 12% on average; 5 elements' activation energies of self-diffusion by 3% on average; 5 elements' diffusion coefficients at high temperatures by a factor of 6.9 on average (all too low); 7 tracers' activation energies in compounds by 27% on average (5 too high); and 4 tracers' diffusion coefficients in compounds by a factor of 110 on average (all too low). Those are in Al, Co, Cu, Mo, MoSi2, Ni2Si, Ni3Al, NiAl, TiAl and W, and we found no firm value for Ru, Rh or Ir. Only the compounds' tracers were outside our limits. Compounds were taken as exactly stoichiometric, though a slight excess of one element can move their energies by more than these misses.", "our_tests": "In r²SCAN, in five or six crystals of high symmetry, cells of over twice the size moved 24 single defects' formation energies by 2% on average (0.13 eV at most), and 10 vacancies' barriers by 2% (0.08 eV). One of those cells' 9 searches for an interstitial missed its lowest form, by 0.2 eV. Denser k-points moved such energies by under 1% on average, and prefactors by up to threefold. A second search, on another potential, repeated 20 of 20 defects' barriers, and VASP's single points differed on 13 by under 1% on average (0.04 eV at most). A search can still miss a lower form or route. ", "about": "A current moves atoms by biasing their diffusion, and this gives that diffusion through the bulk, from the listed carriers alone. Their walks' count of parallel paths can be threefold off. A narrow line's surfaces and boundaries are usually faster. An activation energy is the slope of an Arrhenius plot at 300 °C, and includes the carrier's formation. An element's D is its drift speed under a unit force on its atoms, times kT. It counts only net transport. Cycles that swap like atoms add nothing to it, so a tracer can diffuse many times faster, with a lower activation energy. The faster element's drift first changes the composition, while a void needs whole formula units to leave, whose D is that with the composition kept. The divacancy has one vacancy of each element, and an antisite's vacancy is on the sites that the antisite has joined. Defects are dilute and in equilibrium, which a real film may be far from at 400 °C or less. All methods take their entropies from r²SCAN's classical harmonic vibrations, with any under 1.0 THz raised to that, and with an even thermal expansion to first order. Electrons' and spins' entropies are left out. A compound's formation energies are effective ones: the slope of the Arrhenius plot of a defect's number at 300 °C, at a fixed composition, which is about zero for the defect that holds an excess. An excess of either element is held in solution, though a real crystal may shed it as another phase. The temperatures stand for a working chip, an accelerated test and the hottest step in making its wiring, at zero pressure. The current's force isn't calculated here.", "carriers that rest as other defects, in r²SCAN": {"Os antisite with a vacancy": "Os vacancy and 2 × Os on Al's site", "Os interstitial": "Os on Al's site and Al interstitial"}, "by composition": {"stoichiometric": {"in the basal plane": {"each carrier's activation energy at its limiting saddle, eV": {"Al vacancy": {"r²SCAN": 3.52, "PBEsol": 3.26, "RPBE": 3.04}, "Os vacancy": {"r²SCAN": 4.39, "PBEsol": 4.2, "RPBE": 3.87}, "Al antisite with a vacancy": {"r²SCAN": 5.15, "PBEsol": 5.05, "RPBE": 4.66}, "Os antisite with a vacancy": {"r²SCAN": 4.91, "PBEsol": 4.49, "RPBE": 4.24}, "divacancy": {"r²SCAN": 5.12, "PBEsol": 4.95, "RPBE": 4.44}, "Al interstitial": {"r²SCAN": 5.26, "PBEsol": 5.15, "RPBE": 4.81}, "Os interstitial": {"r²SCAN": 7.37, "PBEsol": 6.97, "RPBE": 6.5}}, "Al": {"set mainly, in r²SCAN at 300 °C, by the": "Al vacancy", "activation energy, eV": {"r²SCAN": 3.52, "PBEsol": 3.26, "RPBE": 3.04, "spread": "0.48 eV, or 15% of their mean size"}, "r²SCAN prefactor, cm²/s": 0.05, "r²SCAN activation volume, in atoms' volumes": 0.55, "log10 of D, in cm²/s": {"100 °C": {"r²SCAN": -48.9, "PBEsol": -45.4, "RPBE": -42.4, "spread": 6.5}, "300 °C": {"r²SCAN": -32.3, "PBEsol": -30.0, "RPBE": -28.0, "spread": 4.3}, "400 °C": {"r²SCAN": -27.7, "PBEsol": -25.7, "RPBE": -24.1, "spread": 3.6}}}, "Os": {"set mainly, in r²SCAN at 300 °C, by the": "Os vacancy", "activation energy, eV": {"r²SCAN": 4.39, "PBEsol": 4.22, "RPBE": 3.87, "spread": "0.52 eV, or 12% of their mean size"}, "r²SCAN prefactor, cm²/s": 0.002, "r²SCAN activation volume, in atoms' volumes": 0.95, "log10 of D, in cm²/s": {"100 °C": {"r²SCAN": -62.0, "PBEsol": -59.5, "RPBE": -55.0, "spread": 7.0}, "300 °C": {"r²SCAN": -41.3, "PBEsol": -39.7, "RPBE": -36.7, "spread": 4.6}, "400 °C": {"r²SCAN": -35.6, "PBEsol": -34.2, "RPBE": -31.7, "spread": 3.9}}}, "whole formula units": {"set mainly, in r²SCAN at 300 °C, by the": "Os vacancy", "activation energy, eV": {"r²SCAN": 4.39, "PBEsol": 4.22, "RPBE": 3.87, "spread": "0.52 eV, or 12% of their mean size"}, "r²SCAN prefactor, cm²/s": 0.004, "r²SCAN activation volume, in atoms' volumes": 0.95, "log10 of D, in cm²/s": {"100 °C": {"r²SCAN": -61.6, "PBEsol": -59.1, "RPBE": -54.6, "spread": 7.0}, "300 °C": {"r²SCAN": -41.0, "PBEsol": -39.3, "RPBE": -36.4, "spread": 4.6}, "400 °C": {"r²SCAN": -35.2, "PBEsol": -33.8, "RPBE": -31.3, "spread": 3.9}}}}, "along c": {"each carrier's activation energy at its limiting saddle, eV": {"Al vacancy": {"r²SCAN": 4.74, "PBEsol": 4.5, "RPBE": 4.12}, "Os vacancy": "no route found", "Al antisite with a vacancy": {"r²SCAN": 5.87, "PBEsol": 5.73, "RPBE": 5.31}, "Os antisite with a vacancy": {"r²SCAN": 6.52, "PBEsol": 5.99, "RPBE": 5.57}, "divacancy": {"r²SCAN": 7.2, "PBEsol": 7.17, "RPBE": 6.56}, "Al interstitial": {"r²SCAN": 7.33, "PBEsol": 7.07, "RPBE": 6.67}, "Os interstitial": {"r²SCAN": 7.69, "PBEsol": 7.43, "RPBE": 7.04}}, "Al": {"set mainly, in r²SCAN at 300 °C, by the": "Al vacancy", "activation energy, eV": {"r²SCAN": 4.74, "PBEsol": 4.5, "RPBE": 4.12, "spread": "0.62 eV, or 14% of their mean size"}, "r²SCAN prefactor, cm²/s": 0.7, "r²SCAN activation volume, in atoms' volumes": 1.11, "log10 of D, in cm²/s": {"100 °C": {"r²SCAN": -64.1, "PBEsol": -60.9, "RPBE": -55.8, "spread": 8.3}, "300 °C": {"r²SCAN": -41.8, "PBEsol": -39.7, "RPBE": -36.4, "spread": 5.4}, "400 °C": {"r²SCAN": -35.6, "PBEsol": -33.8, "RPBE": -31.0, "spread": 4.6}}}, "Os": {"set mainly, in r²SCAN at 300 °C, by the": "Al antisite with a vacancy", "activation energy, eV": {"r²SCAN": 5.82, "PBEsol": 5.88, "RPBE": 5.45, "spread": "0.43 eV, or 7% of their mean size"}, "r²SCAN prefactor, cm²/s": 0.02, "r²SCAN activation volume, in atoms' volumes": 1.18, "log10 of D, in cm²/s": {"100 °C": {"r²SCAN": -80.4, "PBEsol": -79.3, "RPBE": -73.5, "spread": 6.9}, "300 °C": {"r²SCAN": -53.0, "PBEsol": -51.9, "RPBE": -48.2, "spread": 4.8}, "400 °C": {"r²SCAN": -45.4, "PBEsol": -44.2, "RPBE": -41.0, "spread": 4.4}}}, "whole formula units": {"set mainly, in r²SCAN at 300 °C, by the": "Al antisite with a vacancy", "activation energy, eV": {"r²SCAN": 5.82, "PBEsol": 5.88, "RPBE": 5.45, "spread": "0.43 eV, or 7% of their mean size"}, "r²SCAN prefactor, cm²/s": 0.04, "r²SCAN activation volume, in atoms' volumes": 1.18, "log10 of D, in cm²/s": {"100 °C": {"r²SCAN": -80.0, "PBEsol": -78.9, "RPBE": -73.1, "spread": 6.9}, "300 °C": {"r²SCAN": -52.6, "PBEsol": -51.5, "RPBE": -47.8, "spread": 4.8}, "400 °C": {"r²SCAN": -45.0, "PBEsol": -43.8, "RPBE": -40.6, "spread": 4.4}}}}}, "0.2 at.% more Al": {"in the basal plane": {"each carrier's activation energy at its limiting saddle, eV": {"Al vacancy": {"r²SCAN": 4.06, "PBEsol": 3.81, "RPBE": 3.56}, "Os vacancy": {"r²SCAN": 3.59, "PBEsol": 3.39, "RPBE": 3.1}, "Al antisite with a vacancy": {"r²SCAN": 3.02, "PBEsol": 2.87, "RPBE": 2.61}, "Os antisite with a vacancy": {"r²SCAN": 6.78, "PBEsol": 6.39, "RPBE": 6.04}, "divacancy": {"r²SCAN": 4.85, "PBEsol": 4.67, "RPBE": 4.19}, "Al interstitial": {"r²SCAN": 4.73, "PBEsol": 4.6, "RPBE": 4.3}, "Os interstitial": {"r²SCAN": 8.17, "PBEsol": 7.79, "RPBE": 7.27}}, "Al": {"set mainly, in r²SCAN at 300 °C, by the": "Al antisite with a vacancy", "activation energy, eV": {"r²SCAN": 3.04, "PBEsol": 2.92, "RPBE": 2.64, "spread": "0.40 eV, or 14% of their mean size"}, "r²SCAN prefactor, cm²/s": 2e-07, "r²SCAN activation volume, in atoms' volumes": 0.77, "log10 of D, in cm²/s": {"100 °C": {"r²SCAN": -47.7, "PBEsol": -45.7, "RPBE": -42.0, "spread": 5.7}, "300 °C": {"r²SCAN": -33.5, "PBEsol": -32.0, "RPBE": -29.6, "spread": 3.9}, "400 °C": {"r²SCAN": -29.5, "PBEsol": -28.2, "RPBE": -26.1, "spread": 3.4}}}, "Os": {"set mainly, in r²SCAN at 300 °C, by the": "Al antisite with a vacancy", "activation energy, eV": {"r²SCAN": 3.04, "PBEsol": 2.91, "RPBE": 2.64, "spread": "0.40 eV, or 14% of their mean size"}, "r²SCAN prefactor, cm²/s": 1e-06, "r²SCAN activation volume, in atoms' volumes": 0.77, "log10 of D, in cm²/s": {"100 °C": {"r²SCAN": -47.0, "PBEsol": -44.9, "RPBE": -41.2, "spread": 5.8}, "300 °C": {"r²SCAN": -32.7, "PBEsol": -31.3, "RPBE": -28.8, "spread": 3.9}, "400 °C": {"r²SCAN": -28.7, "PBEsol": -27.5, "RPBE": -25.4, "spread": 3.3}}}, "whole formula units": {"set mainly, in r²SCAN at 300 °C, by the": "Os vacancy", "shares in that control, as d ln D / d ln(the carrier's rate)": {"Al vacancy": 0.48, "Os vacancy": 0.52}, "activation energy, eV": {"r²SCAN": 3.81, "PBEsol": 3.68, "RPBE": 3.34, "spread": "0.48 eV, or 13% of their mean size"}, "r²SCAN prefactor, cm²/s": 0.004, "r²SCAN activation volume, in atoms' volumes": 0.73, "log10 of D, in cm²/s": {"100 °C": {"r²SCAN": -53.1, "PBEsol": -50.4, "RPBE": -46.5, "spread": 6.6}, "300 °C": {"r²SCAN": -35.9, "PBEsol": -33.9, "RPBE": -31.6, "spread": 4.3}, "400 °C": {"r²SCAN": -30.9, "PBEsol": -29.0, "RPBE": -27.1, "spread": 3.8}}}}, "along c": {"each carrier's activation energy at its limiting saddle, eV": {"Al vacancy": {"r²SCAN": 5.27, "PBEsol": 5.05, "RPBE": 4.63}, "Os vacancy": "no route found", "Al antisite with a vacancy": {"r²SCAN": 3.73, "PBEsol": 3.56, "RPBE": 3.25}, "Os antisite with a vacancy": {"r²SCAN": 8.39, "PBEsol": 7.89, "RPBE": 7.36}, "divacancy": {"r²SCAN": 6.93, "PBEsol": 6.9, "RPBE": 6.31}, "Al interstitial": {"r²SCAN": 6.8, "PBEsol": 6.53, "RPBE": 6.16}, "Os interstitial": {"r²SCAN": 8.49, "PBEsol": 8.24, "RPBE": 7.81}}, "Al": {"set mainly, in r²SCAN at 300 °C, by the": "Al antisite with a vacancy", "activation energy, eV": {"r²SCAN": 3.69, "PBEsol": 3.56, "RPBE": 3.25, "spread": "0.44 eV, or 13% of their mean size"}, "r²SCAN prefactor, cm²/s": 3e-06, "r²SCAN activation volume, in atoms' volumes": 0.84, "log10 of D, in cm²/s": {"100 °C": {"r²SCAN": -55.3, "PBEsol": -53.6, "RPBE": -49.5, "spread": 5.8}, "300 °C": {"r²SCAN": -37.9, "PBEsol": -36.9, "RPBE": -34.2, "spread": 3.7}, "400 °C": {"r²SCAN": -33.1, "PBEsol": -32.2, "RPBE": -29.9, "spread": 3.2}}}, "Os": {"set mainly, in r²SCAN at 300 °C, by the": "Al antisite with a vacancy", "activation energy, eV": {"r²SCAN": 3.69, "PBEsol": 3.56, "RPBE": 3.25, "spread": "0.44 eV, or 13% of their mean size"}, "r²SCAN prefactor, cm²/s": 2e-05, "r²SCAN activation volume, in atoms' volumes": 0.84, "log10 of D, in cm²/s": {"100 °C": {"r²SCAN": -54.5, "PBEsol": -52.9, "RPBE": -48.7, "spread": 5.8}, "300 °C": {"r²SCAN": -37.1, "PBEsol": -36.1, "RPBE": -33.4, "spread": 3.7}, "400 °C": {"r²SCAN": -32.3, "PBEsol": -31.4, "RPBE": -29.2, "spread": 3.1}}}, "whole formula units": {"set mainly, in r²SCAN at 300 °C, by the": "Al vacancy", "activation energy, eV": {"r²SCAN": 5.27, "PBEsol": 5.05, "RPBE": 4.63, "spread": "0.64 eV, or 13% of their mean size"}, "r²SCAN prefactor, cm²/s": 4.0, "r²SCAN activation volume, in atoms' volumes": 1.19, "log10 of D, in cm²/s": {"100 °C": {"r²SCAN": -70.6, "PBEsol": -67.6, "RPBE": -62.0, "spread": 8.6}, "300 °C": {"r²SCAN": -45.8, "PBEsol": -43.8, "RPBE": -40.2, "spread": 5.6}, "400 °C": {"r²SCAN": -38.9, "PBEsol": -37.2, "RPBE": -34.1, "spread": 4.8}}}}}, "0.2 at.% more Os": {"in the basal plane": {"each carrier's activation energy at its limiting saddle, eV": {"Al vacancy": {"r²SCAN": 2.99, "PBEsol": 2.72, "RPBE": 2.53}, "Os vacancy": {"r²SCAN": 5.19, "PBEsol": 5.02, "RPBE": 4.64}, "Al antisite with a vacancy": {"r²SCAN": 7.29, "PBEsol": 7.22, "RPBE": 6.71}, "Os antisite with a vacancy": {"r²SCAN": 3.04, "PBEsol": 2.59, "RPBE": 2.44}, "divacancy": {"r²SCAN": 5.39, "PBEsol": 5.22, "RPBE": 4.7}, "Al interstitial": {"r²SCAN": 5.8, "PBEsol": 5.69, "RPBE": 5.33}, "Os interstitial": {"r²SCAN": 6.57, "PBEsol": 6.16, "RPBE": 5.73}}, "Al": {"set mainly, in r²SCAN at 300 °C, by the": "Al vacancy", "activation energy, eV": {"r²SCAN": 2.99, "PBEsol": 2.68, "RPBE": 2.52, "spread": "0.47 eV, or 17% of their mean size"}, "r²SCAN prefactor, cm²/s": 0.01, "r²SCAN activation volume, in atoms' volumes": 0.47, "log10 of D, in cm²/s": {"100 °C": {"r²SCAN": -42.4, "PBEsol": -38.3, "RPBE": -36.0, "spread": 6.4}, "300 °C": {"r²SCAN": -28.3, "PBEsol": -25.8, "RPBE": -24.2, "spread": 4.1}, "400 °C": {"r²SCAN": -24.4, "PBEsol": -22.3, "RPBE": -20.9, "spread": 3.5}}}, "Os": {"set mainly, in r²SCAN at 300 °C, by the": "Os antisite with a vacancy", "activation energy, eV": {"r²SCAN": 3.04, "PBEsol": 2.59, "RPBE": 2.44, "spread": "0.60 eV, or 22% of their mean size"}, "r²SCAN prefactor, cm²/s": 0.0001, "r²SCAN activation volume, in atoms' volumes": 0.49, "log10 of D, in cm²/s": {"100 °C": {"r²SCAN": -45.0, "PBEsol": -38.9, "RPBE": -37.0, "spread": 8.0}, "300 °C": {"r²SCAN": -30.7, "PBEsol": -26.7, "RPBE": -25.5, "spread": 5.2}, "400 °C": {"r²SCAN": -26.7, "PBEsol": -23.4, "RPBE": -22.3, "spread": 4.4}}}, "whole formula units": {"set mainly, in r²SCAN at 300 °C, by the": "Os antisite with a vacancy", "activation energy, eV": {"r²SCAN": 3.04, "PBEsol": 2.66, "RPBE": 2.47, "spread": "0.57 eV, or 21% of their mean size"}, "r²SCAN prefactor, cm²/s": 0.0003, "r²SCAN activation volume, in atoms' volumes": 0.49, "log10 of D, in cm²/s": {"100 °C": {"r²SCAN": -44.6, "PBEsol": -39.3, "RPBE": -36.9, "spread": 7.7}, "300 °C": {"r²SCAN": -30.3, "PBEsol": -26.7, "RPBE": -25.2, "spread": 5.1}, "400 °C": {"r²SCAN": -26.4, "PBEsol": -23.2, "RPBE": -22.0, "spread": 4.4}}}}, "along c": {"each carrier's activation energy at its limiting saddle, eV": {"Al vacancy": {"r²SCAN": 4.21, "PBEsol": 3.96, "RPBE": 3.61}, "Os vacancy": "no route found", "Al antisite with a vacancy": {"r²SCAN": 8.0, "PBEsol": 7.91, "RPBE": 7.36}, "Os antisite with a vacancy": {"r²SCAN": 4.65, "PBEsol": 4.09, "RPBE": 3.77}, "divacancy": {"r²SCAN": 7.46, "PBEsol": 7.44, "RPBE": 6.82}, "Al interstitial": {"r²SCAN": 7.87, "PBEsol": 7.62, "RPBE": 7.19}, "Os interstitial": {"r²SCAN": 6.89, "PBEsol": 6.61, "RPBE": 6.27}}, "Al": {"set mainly, in r²SCAN at 300 °C, by the": "Al vacancy", "activation energy, eV": {"r²SCAN": 4.21, "PBEsol": 3.96, "RPBE": 3.61, "spread": "0.60 eV, or 15% of their mean size"}, "r²SCAN prefactor, cm²/s": 0.1, "r²SCAN activation volume, in atoms' volumes": 1.02, "log10 of D, in cm²/s": {"100 °C": {"r²SCAN": -57.7, "PBEsol": -54.3, "RPBE": -49.6, "spread": 8.1}, "300 °C": {"r²SCAN": -37.8, "PBEsol": -35.7, "RPBE": -32.6, "spread": 5.2}, "400 °C": {"r²SCAN": -32.4, "PBEsol": -30.5, "RPBE": -27.9, "spread": 4.5}}}, "Os": {"set mainly, in r²SCAN at 300 °C, by the": "Os antisite with a vacancy", "activation energy, eV": {"r²SCAN": 4.65, "PBEsol": 4.08, "RPBE": 3.76, "spread": "0.89 eV, or 21% of their mean size"}, "r²SCAN prefactor, cm²/s": 0.01, "r²SCAN activation volume, in atoms' volumes": 1.07, "log10 of D, in cm²/s": {"100 °C": {"r²SCAN": -64.8, "PBEsol": -57.2, "RPBE": -52.9, "spread": 11.9}, "300 °C": {"r²SCAN": -42.9, "PBEsol": -37.9, "RPBE": -35.2, "spread": 7.7}, "400 °C": {"r²SCAN": -36.8, "PBEsol": -32.6, "RPBE": -30.2, "spread": 6.6}}}, "whole formula units": {"set mainly, in r²SCAN at 300 °C, by the": "Os antisite with a vacancy", "activation energy, eV": {"r²SCAN": 4.65, "PBEsol": 4.07, "RPBE": 3.76, "spread": "0.89 eV, or 21% of their mean size"}, "r²SCAN prefactor, cm²/s": 0.02, "r²SCAN activation volume, in atoms' volumes": 1.07, "log10 of D, in cm²/s": {"100 °C": {"r²SCAN": -64.4, "PBEsol": -56.8, "RPBE": -52.5, "spread": 11.9}, "300 °C": {"r²SCAN": -42.5, "PBEsol": -37.6, "RPBE": -34.8, "spread": 7.7}, "400 °C": {"r²SCAN": -36.4, "PBEsol": -32.2, "RPBE": -29.9, "spread": 6.5}}}}}}, "for reference, copper, calculated alike": {"set mainly, in r²SCAN at 300 °C, by the": "Cu vacancy", "activation energy, eV": {"r²SCAN": 1.96, "PBEsol": 2.07, "RPBE": 1.68, "spread": "0.39 eV, or 20% of their mean size"}, "r²SCAN prefactor, cm²/s": 0.05, "r²SCAN activation volume, in atoms' volumes": 0.83, "log10 of D, in cm²/s": {"100 °C": {"r²SCAN": -27.8, "PBEsol": -29.3, "RPBE": -24.1, "spread": 5.2}, "300 °C": {"r²SCAN": -18.6, "PBEsol": -19.5, "RPBE": -16.1, "spread": 3.4}, "400 °C": {"r²SCAN": -16.0, "PBEsol": -16.8, "RPBE": -13.9, "spread": 2.9}}}, "doubts": ["Some of these results are doubtful; see the notes after them."], "notes_on_the_results": {"doubts": ["For the Al antisite with a vacancy: The potential's search left paths untried or unsettled that might be lower along c.", "For the Os antisite with a vacancy: The potential's search left paths untried or unsettled that might be lower along c. The search found other magnetic states, lower by up to 0.31 eV in r²SCAN and 0.13 eV in RPBE. Their energies are used, but their structures weren't relaxed again. r²SCAN tends to overstate metals' magnetism.", "For the divacancy: The potential's search left paths untried or unsettled that might be lower. One of its main hops, in some method, has a prefactor that is about a hundredfold or more from our hops' median. We haven't tested whether the harmonic approximation holds there, so what it carries may be far off.", "For the Al interstitial: The potential's search left paths untried or unsettled that might be lower along c.", "For the Os interstitial: The potential's search left paths untried or unsettled that might be lower.", "Among the single defects, which set the chemical potentials: The search found other magnetic states, lower by up to 0.41 eV in r²SCAN, 0.12 eV in PBEsol and 0.20 eV in RPBE. Their energies are used, but their structures weren't relaxed again. r²SCAN tends to overstate metals' magnetism."]}}